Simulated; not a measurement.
{"title": "Ordered monolayers of R–SH (R = phenyl) on bare β-Mo₂N(001)", "method": "Plane-wave PAW DFT in VASP 6.6.1, at 0 K with no vibrations. rev-vdW-DF2 relaxed the structures, and r²SCAN+rVV10, optB88-vdW and BEEF-vdW are single points on those. The three vdW-DFs use VASP's recommended PAW datasets at 500 eV, and r²SCAN+rVV10 harder ones at 600 eV. The single points have real-space projectors, a dipole correction and on a metal a finer mesh of k-points than the relaxations. Smearing is Gaussian, of 0.15 eV on a metal and otherwise 0.03, and energies are extrapolated to none. At each density, rigid molecules with extended chains were packed from random starts, the learned potential PET-MAD-S with D3 relaxed and varied the best of those, and DFT relaxed the lowest few. The free molecule is the lowest of up to four conformers, with its chain extended. A further search started with a ring lying flat on the face, and kept only layers whose every molecule is bound to it.", "known_errors": "This kind of calculation missed our marks against measured monolayers, each of which was compared at its measured density, or else at the one with the lowest energy per molecule. For 33 layers the change of work function was off by 0.5 to 0.6 eV (69 to 87%, by the functional), mostly too negative, which is about as poor as guessing one value. Only 8 of those were measured from a clean face, and there rev-vdW-DF2 was off by 0.4 eV (56%). The tilts of 22 were off by 23° (109%), mostly too large. The thicknesses of 13 were off by 18%, and the densities of 18 by 19%, both mostly too small. The energies are unchecked. A second, harder search of 55 random layers found a packing over 0.1 eV lower for 3 of them, by up to 0.3 eV (16%). It moved their changes of work function, which depend strongly on the packing, by about 0.14 eV (12%) on average, and by up to 1.6 eV. Finer k-points moved 16 layers' energies by at most 0.02 eV (0.3% on average). The layer is a perfect crystal with at most three molecules in its cell, on a flat face. So small a cell can space the heads unevenly, which overstates a layer's crowding. A real layer has disordered chains, domains and pinholes, and may rebuild the face, as thiolates do on Cu, Ag and Au by binding adatoms. The search started from the stated form of the head, with acidic protons free to move, so another form may be lower. No barrier to forming the layer, or to its falling apart, was calculated. The energies leave out the entropy that a gas loses on binding, and any solvent, so they don't by themselves say which density forms. ", "face": {"name": "bare β-Mo₂N(001)", "made": "The slab was cut from the bulk crystal, with 4 atomic layers. The lowest 2 are held at the bulk's places. The best arrangements from annealing with the learned potential PET-MAD-S were at most 0.01 eV lower in DFT. It keeps the lattice constants of r²SCAN+rVV10, and was relaxed again in each layer's own cell.", "caveat": "In r²SCAN+rVV10 this slab is slightly lower with weak magnetic moments, which may be an artefact of the functional. The values here are with no spin.", "known_error": "The values are for the face as it was prepared, unless a doubt says otherwise. "}, "molecule": {"formula": "C₆H₆S", "smiles": "Sc1ccccc1", "R": "phenyl"}, "equation": "R–SH → RS* + ½ H₂", "notation": "* marks what is on the face, and a negative energy is downhill from the clean face and the gas. A tilt is from the face's normal, and the thickness runs from the clean face's highest atom to each molecule's highest, both other than H, and is averaged over the cell's molecules. The change of work function is that of the vacuum level over the face, against that under the slab.", "layers": [{"molecules_per_nm²": 3.69, "area_per_molecule_Å²": 27.1, "molecules_in_the_cell": 2, "k_points": "5×7", "energy_per_area_in_rev-vdW-DF2_eV_per_nm²": -9.3, "work_function_of_the_clean_slab_eV": {"rev-vdW-DF2": 4.14, "r²SCAN+rVV10": 3.8, "optB88-vdW": 4.15, "BEEF-vdW": 4.06}, "tilt_of_each_tail_degrees": [16, 61], "thickness_Å": 4.4, "each_molecule's_bonds_to_the_face_Å": ["S–Mo 2.51, S–Mo 2.57, S–Mo 2.65, S–Mo 2.74", "C–Mo 2.31, C–Mo 2.43, S–Mo 2.46, C–Mo 2.48, S–Mo 2.49, C–Mo 2.60"], "packings_relaxed_with_the_potential": 61, "DFT's_other_packings_above_it_eV_per_molecule": [0.09, 0.09], "doubts": ["Some of these results are doubtful; see the notes after them."], "notes_on_the_results": {"doubts": ["A ring has leant over, and binds the metal through its own carbons, so its values are unlike an upright layer's, which in BEEF-vdW is often the lower."]}}], "structure_of_one_layer": {"molecules_per_nm²": 3.69, "cell_Å": [[-3.004, 9.011, 0.0], [-6.007, 0.0, 0.0], [0.0, 0.0, 30.0]], "atoms_Å": ["Mo -6.01 3.00 1.00 held", "N -1.50 1.50 1.11 held", "Mo 0.00 0.00 1.22 held", "Mo -4.51 1.50 2.97 held", "N -3.00 0.00 3.09 held", "Mo -7.51 7.51 3.20 held", "Mo 0.03 0.01 5.24", "N -4.48 7.52 5.08", "Mo -3.00 6.01 5.30", "Mo -7.50 7.53 7.07", "N -6.02 5.98 7.29", "Mo -4.65 7.53 7.18", "Mo -3.00 0.00 1.00 held", "N -7.51 7.51 1.11 held", "Mo -6.01 6.01 1.22 held", "Mo -4.51 7.51 2.97 held", "N -3.00 6.01 3.09 held", "Mo -4.51 4.51 3.20 held", "Mo -6.00 6.01 5.19", "N -1.50 4.53 5.04", "Mo -5.96 3.06 5.23", "Mo -4.54 4.45 6.99", "N -3.02 3.05 7.12", "Mo -1.42 4.48 7.06", "Mo -3.00 6.01 1.00 held", "N -4.51 4.51 1.11 held", "Mo -3.00 3.00 1.22 held", "Mo -1.50 4.51 2.97 held", "N -6.01 3.00 3.09 held", "Mo -1.50 1.50 3.20 held", "Mo -2.99 3.02 5.06", "N -4.49 1.51 5.09", "Mo -3.00 -0.03 5.27", "Mo -1.55 1.50 7.06", "N -0.08 -0.08 7.34", "Mo -4.62 1.44 7.13", "S -5.88 3.00 8.63", "C -5.51 2.70 10.37", "C -4.27 3.12 10.87", "C -3.96 2.91 12.22", "C -4.87 2.26 13.06", "C -6.09 1.82 12.55", "C -6.42 2.04 11.21", "H -3.56 3.63 10.20", "H -2.99 3.25 12.61", "H -4.62 2.10 14.11", "H -6.80 1.31 13.20", "H -7.38 1.71 10.81", "S -6.01 9.99 8.97", "C -6.04 8.23 9.10", "C -4.86 7.55 9.60", "C -5.03 6.35 10.32", "C -6.28 5.77 10.50", "C -7.42 6.41 10.02", "C -7.34 7.66 9.37", "H -3.96 8.15 9.77", "H -4.17 5.89 10.82", "H -6.38 4.85 11.07", "H -8.41 6.00 10.25", "H -8.17 8.36 9.46"]}, "run_times": ["rev-vdW-DF2 relaxation of a molecule in VASP, with the learned potential PET-MAD-S choosing the steps (13 atoms): 258 s on 32 vCPUs (AMD EPYC).", "single points of a molecule in VASP, in rev-vdW-DF2, optB88-vdW, BEEF-vdW (13 atoms): 193 s on 32 vCPUs (AMD EPYC).", "single points of a molecule in VASP, in r²SCAN+rVV10 (13 atoms): 223 s on 32 vCPUs (AMD EPYC).", "rev-vdW-DF2 relaxation of a molecule in VASP, with the learned potential PET-MAD-S choosing the steps (2 atoms): 160 s on 8 vCPUs (AMD EPYC).", "single points of a molecule in VASP, in rev-vdW-DF2, optB88-vdW, BEEF-vdW (2 atoms): 206 s on 8 vCPUs (AMD EPYC).", "single points of a molecule in VASP, in r²SCAN+rVV10 (2 atoms): 183 s on 8 vCPUs (AMD EPYC).", "search over packings with the learned potential PET-MAD-S and D3, 2 runs (60 atoms): 269 to 533 s each on 32 vCPUs (AMD EPYC).", "rev-vdW-DF2 relaxation in VASP, with the learned potential PET-MAD-S choosing the steps, 3 runs (60 atoms): 1,641 to 2,816 s each on 32 vCPUs (AMD EPYC, Intel Xeon).", "rev-vdW-DF2 relaxation in VASP, with the learned potential PET-MAD-S choosing the steps, 2 runs (36 atoms): 2,327 to 3,539 s each on 16 vCPUs (AMD EPYC).", "single points in VASP, in rev-vdW-DF2, optB88-vdW, BEEF-vdW (60 atoms): 3,158 s on 32 vCPUs (Intel Xeon).", "single points in VASP, in r²SCAN+rVV10, 2 runs (36 to 60 atoms): 3,695 to 6,079 s each on 32 vCPUs (AMD EPYC).", "single points in VASP, in rev-vdW-DF2, with spin (60 atoms): 1,256 s on 32 vCPUs (AMD EPYC).", "single points in VASP, in rev-vdW-DF2, optB88-vdW, BEEF-vdW (36 atoms): 2,195 s on 16 vCPUs (Intel Xeon)."]}